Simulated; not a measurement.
{"material": "P-4m2 CdZnTe₂(100) [zincblende (110)] on I4₁/amd ScVO₄(100)", "family": "junctions of semiconductors and insulators", "design": {"substrate": "ScVO4", "film": "CdZnTe2", "fit": 1}, "method": "One abrupt interface between two stoichiometric slabs in vacuum, at 0 K, with the film strained to the substrate. Indices are on the axes of each space group's standard setting. Each crystal was relaxed beforehand in r²SCAN+rVV10 in VASP. The learned potential PET-MAD ranked its faces and endings, and with D3 chose the arrangement, and but for magnetic metals and some other magnets set the film's thinning and inner displacements and each slab's far face, which DFT holds as they are. r²SCAN+rVV10 in our DFT code (PAW, 480 eV, dipole correction) relaxed up to 6 Å on each side of the interface, and the same atoms of each slab alone, for up to three pairs of endings. The values are those of the pair with the highest work of separation less the cost of its two cuts, which is the potential's less what the bare slabs gain in DFT. Band edges are those of the unstrained bulk crystals in HSE06, plus any spin–orbit shift from r²SCAN in VASP, lined up by the atoms' potentials in each slab's middle, and followed to the interface along any field there.", "check_against_measurements": {"summary": "The valence offsets were compared with published measurements on 103 pairs, whatever face was measured, and the conduction offsets on 40, many of them derived from measured gaps. They were 0.91 and 0.93 eV off (root mean square). Half of the valence offsets were within 0.38 eV, but 19 missed by over 1 eV, and the worst by 3.9 eV. Sorted afterwards, those with a face that is said to be made neutral by a partly filled plane, or with a warning of a field, did no better than predicting no change, and those with a gap of over 6 eV were about 1.2 eV off. The work and the dipole are unchecked. About a fifth of the library was added after this comparison: most of its magnets, ordered alloys and semimetals, every crystal of over 24 atoms, and those with Pr, Nd or a noble gas.", "properties": {"valence offset": {"bar": "missed, with a mean error in a change of 0.92 eV, against a bar of 0.35 and 1.76 for predicting no change", "least_change_taken_as_resolved": "0.95 eV"}, "conduction offset": {"bar": "missed, with a mean error in a change of 0.70 eV, against a bar of 0.35 and 1.42 for predicting no change", "least_change_taken_as_resolved": "0.95 eV"}}}, "warnings": ["Under this face, CdZnTe₂'s ordered cell has planes with unlike shares of Cd and Zn, where a random alloy's are alike. So its bare levels and the values belong to this ordering and ending, and needn't be the alloy's.", "CdZnTe₂ is a small ordered cell, which stands for a crystal whose mixed atoms are usually disordered. Its gap and band edges may differ from a random one's by a few tenths of an eV.", "Nothing tests how far the two crystals would react in time, or whether this interface could be grown. Other faces, endings or oxygen contents can give very different values."], "substrate": {"formula": "ScVO4", "space_group": "I4_1/amd", "lattice_lengths_A": [6.775, 6.775, 6.118], "face": "(100)", "cells_in_the_ending": 1, "outer_planes_before_relaxing": "O₂, Sc₂V₂O₄ at 1.3 Å, O₂ at 2.6 Å", "on_the_relaxed_bare_face": "each element's outermost atom lies at a depth of 0.0 Å for O, 1.2 Å for V and 1.3 Å for Sc", "hse06_gap_eV": 4.14, "r2scan_rvv10_gap_without_spin_orbit_coupling_eV": 2.99, "spin_orbit_coupling_included": false, "bare_ionisation_energy_eV": 8.79, "bare_electron_affinity_eV": 4.65}, "film": {"formula": "CdZnTe2", "space_group": "P-4m2", "lattice_lengths_A": [4.431, 4.431, 6.381], "face": "(100)", "cells_in_the_ending": 1, "outer_planes_before_relaxing": "CdTe, ZnTe at 2.2 Å", "on_the_relaxed_bare_face": "each element's outermost atom lies at a depth of 0.0 Å for Te, 0.7 Å for Cd and 2.3 Å for Zn", "note": "The lattice lengths are the unstrained crystal's, and the bare levels the strained film's.", "hse06_gap_eV": 1.53, "r2scan_rvv10_gap_without_spin_orbit_coupling_eV": 1.36, "spin_orbit_coupling_included": true, "bare_ionisation_energy_eV": 5.28, "bare_electron_affinity_eV": 3.75}, "fit": "3 cells of CdZnTe₂(100) on 2 of ScVO₄(100), with [001] along [001], in 82.9 Å² and 204 atoms; the film is strained by +1.9% and −4.1% in the plane and +1.7% along its normal", "values": {"valence_offset_eV": 3.59, "conduction_offset_eV": 0.98, "work_of_separation_J_per_m2": 0.53, "shortest_distance_across_A": 2.36, "interface_dipole_eV": 0.08, "alignment": "staggered (type II), with the lower conduction edge in ScVO₄ and the higher valence edge in CdZnTe₂"}, "standard_errors": {}, "definitions": {"valence_offset_eV": "The film's valence edge less the substrate's.", "conduction_offset_eV": "The film's conduction edge less the substrate's.", "work_of_separation_J_per_m2": "The energy to part the interface into two relaxed slabs, with the film still strained.", "shortest_distance_across_A": "The shortest distance between an atom of the substrate and one of the film.", "interface_dipole_eV": "How far joining raises the film's levels against the substrate's, from where a common vacuum level puts them."}, "search": ["the learned potential PET-MAD, with D3's dispersion, relaxed 32 placings of 2 pairs of endings, and has a work of separation of 0.56 J/m² for this one", "ScVO₄ ends, before relaxing and in one cell of its face, in O₂, Sc₂V₂O₄ at 1.3 Å, O₂ at 2.6 Å", "CdZnTe₂ ends, before relaxing and in one cell of its face, in CdTe, ZnTe at 2.2 Å", "CdZnTe₂'s indices are on its ordered cell's axes, and its (100) is the (110) face of its parent zincblende"], "other_endings": ["in the same DFT with CdZnTe₂ ending in ZnTe, CdTe at 2.2 Å, which ranks 0.06 J/m² behind: valence offset +3.60 eV, conduction offset +0.99 eV, dipole +0.23 eV and work of separation 0.47 J/m², with a bare ionisation energy of 5.41 eV for CdZnTe₂ and Zn–O nearest across (its joined cell's furthest atom, of O, moved 0.45 Å)"], "bonding": "shortest distance across 2.36 Å (Cd–O, the film's atom first); contacts within 1.17 times their covalent radii and 0.7 Å of both atoms' shortest: Cd–O 3.6 per nm² at 2.36–2.40 Å, Te–Sc 3.6 per nm² at 3.21–3.46 Å", "structure": {"cell_A": [[6.118, 0.0, 0.0], [0.0, 13.55, 0.0], [0.0, 0.0, 56.0]], "symbols": "O O Sc Sc V V O O O O O O O O Sc Sc V V O O O O O O O O Sc Sc V V O O O O O O O O Sc Sc V V O O O O O O O O Sc Sc V V O O O O O O O O Sc Sc V V O O O O O O O O Sc Sc V V O O O O O O O O Sc Sc V V O O O O O O O O Sc Sc V V O O O O O O O O Sc Sc V V O O O O O O O O Sc Sc V V O O O O O O O O Sc Sc V V O O O O O O Zn Te Cd Te Zn Te Cd Te Zn Te Cd Te Zn Te Cd Te Zn Te Cd Te Zn Te Cd Te Zn Te Cd Te Zn Te Cd Te Zn Te Cd Te Zn Te Cd Te Zn Te Cd Te Zn Te Cd Te Zn Te Cd Te Zn Te Cd Te Zn Te Cd Te", "substrate_atoms": 144, "positions_from_the_learned_potential_A": [[4.9, 3.38, 7.12], [5.81, 13.55, 7.13], [1.47, 13.55, 8.44], [3.13, 3.38, 8.45], [6.1, 3.39, 8.27], [4.61, 13.55, 8.27], [1.12, 2.09, 8.22], [3.47, 1.29, 8.23], [1.12, 4.68, 8.22], [3.47, 5.48, 8.22], [5.66, 13.54, 9.66], [5.05, 3.39, 9.65], [1.95, 13.55, 10.44], [2.64, 3.39, 10.44], [4.61, 3.39, 11.72], [6.1, 13.55, 11.72], [3.06, 13.55, 11.74], [1.53, 3.39, 11.74], [4.15, 5.47, 11.75], [0.44, 4.69, 11.74], [4.15, 1.31, 11.74], [0.44, 2.08, 11.74], [2.62, 3.39, 13.04], [1.97, 0.0, 13.04], [5.02, 3.39, 13.81], [5.68, 0.0, 13.81], [1.53, 0.0, 15.12], [3.06, 3.39, 15.12], [0.0, 3.39, 15.12], [4.59, 0.0, 15.12], [1.09, 2.08, 15.12], [3.5, 1.31, 15.12], [1.09, 4.7, 15.12], [3.5, 5.47, 15.12], [5.68, 0.0, 16.43], [5.02, 3.39, 16.43], [1.97, 0.0, 17.2], [2.62, 3.39, 17.2], [4.59, 3.39, 18.51], [0.0, 0.0, 18.51], [3.06, 0.0, 18.51], [1.53, 3.39, 18.51], [4.15, 5.47, 18.51], [0.44, 4.7, 18.51], [4.15, 1.31, 18.51], [0.44, 2.08, 18.51], [2.62, 3.39, 19.82], [1.97, 0.0, 19.82], [5.02, 3.39, 20.59], [5.68, 0.0, 20.59], [1.55, 0.01, 21.87], [3.06, 3.39, 21.87], [0.0, 3.39, 21.89], [4.59, 13.55, 21.88], [1.09, 2.08, 21.89], [3.5, 1.3, 21.89], [1.1, 4.69, 21.89], [3.5, 5.47, 21.89], [5.69, 13.54, 23.19], [5.04, 3.39, 23.21], [1.98, 0.03, 23.99], [2.65, 3.39, 23.96], [4.57, 3.39, 25.24], [0.02, 0.03, 25.18], [3.04, 0.02, 25.34], [1.57, 3.39, 25.29], [4.21, 5.52, 25.38], [0.45, 4.7, 25.3], [4.21, 1.27, 25.36], [0.44, 2.09, 25.32], [2.7, 3.38, 26.52], [1.88, 0.09, 26.57], [4.9, 10.16, 7.12], [5.81, 6.77, 7.13], [1.47, 6.77, 8.44], [3.13, 10.16, 8.45], [6.1, 10.16, 8.27], [4.61, 6.77, 8.27], [1.12, 8.87, 8.22], [3.47, 8.07, 8.23], [1.12, 11.45, 8.22], [3.47, 12.25, 8.22], [5.66, 6.77, 9.66], [5.05, 10.16, 9.65], [1.95, 6.77, 10.44], [2.64, 10.16, 10.44], [4.61, 10.16, 11.72], [6.1, 6.77, 11.72], [3.06, 6.77, 11.74], [1.53, 10.16, 11.74], [4.15, 12.24, 11.75], [0.44, 11.46, 11.74], [4.15, 8.08, 11.74], [0.44, 8.86, 11.74], [2.62, 10.16, 13.04], [1.97, 6.77, 13.04], [5.02, 10.16, 13.81], [5.68, 6.77, 13.81], [1.53, 6.77, 15.12], [3.06, 10.16, 15.12], [0.0, 10.16, 15.12], [4.59, 6.77, 15.12], [1.09, 8.85, 15.12], [3.5, 8.08, 15.12], [1.09, 11.47, 15.12], [3.5, 12.24, 15.12], [5.68, 6.77, 16.43], [5.02, 10.16, 16.43], [1.97, 6.77, 17.2], [2.62, 10.16, 17.2], [4.59, 10.16, 18.51], [0.0, 6.77, 18.51], [3.06, 6.77, 18.51], [1.53, 10.16, 18.51], [4.15, 12.24, 18.51], [0.44, 11.47, 18.51], [4.15, 8.08, 18.51], [0.44, 8.85, 18.51], [2.62, 10.16, 19.82], [1.97, 6.77, 19.82], [5.02, 10.16, 20.59], [5.68, 6.77, 20.59], [1.54, 6.77, 21.87], [3.05, 10.17, 21.87], [0.01, 10.17, 21.87], [4.58, 6.78, 21.88], [1.08, 8.86, 21.89], [3.49, 8.08, 21.89], [1.09, 11.47, 21.89], [3.5, 12.25, 21.89], [5.69, 6.78, 23.19], [4.99, 10.17, 23.17], [1.98, 6.75, 23.98], [2.61, 10.17, 23.99], [4.54, 10.16, 25.13], [0.02, 6.76, 25.17], [3.03, 6.77, 25.33], [1.49, 10.17, 25.29], [4.07, 12.21, 25.33], [0.36, 11.47, 25.29], [4.07, 8.12, 25.31], [0.36, 8.87, 25.27], [2.5, 10.17, 26.63], [1.85, 6.72, 26.56], [3.88, 12.58, 48.09], [2.8, 10.32, 48.88], [1.33, 10.31, 46.48], [5.77, 12.57, 46.3], [4.3, 12.56, 44.12], [2.9, 10.31, 44.12], [1.23, 10.3, 41.86], [5.7, 12.56, 41.86], [4.3, 12.56, 39.61], [2.9, 10.31, 39.61], [1.23, 10.3, 37.36], [5.7, 12.56, 37.36], [4.3, 12.56, 35.11], [2.9, 10.31, 35.1], [1.2, 10.31, 32.86], [5.71, 12.59, 32.89], [4.32, 12.58, 30.63], [2.93, 10.32, 30.69], [1.17, 10.3, 28.56], [5.58, 12.52, 28.38], [3.88, 3.54, 48.09], [2.8, 1.28, 48.88], [1.33, 1.28, 46.48], [5.77, 3.54, 46.3], [4.3, 3.53, 44.12], [2.9, 1.27, 44.12], [1.23, 1.27, 41.86], [5.7, 3.52, 41.86], [4.3, 3.53, 39.61], [2.9, 1.27, 39.61], [1.23, 1.27, 37.36], [5.7, 3.52, 37.36], [4.3, 3.53, 35.11], [2.9, 1.27, 35.1], [1.26, 1.3, 32.81], [5.69, 3.54, 32.86], [4.34, 3.53, 30.55], [2.92, 1.29, 30.57], [1.12, 1.22, 28.46], [5.67, 3.52, 28.32], [3.88, 8.06, 48.09], [2.8, 5.8, 48.88], [1.33, 5.8, 46.48], [5.77, 8.05, 46.3], [4.3, 8.05, 44.12], [2.9, 5.79, 44.12], [1.23, 5.78, 41.86], [5.7, 8.04, 41.86], [4.3, 8.05, 39.61], [2.9, 5.79, 39.61], [1.23, 5.78, 37.36], [5.7, 8.04, 37.36], [4.3, 8.05, 35.11], [2.9, 5.79, 35.1], [1.26, 5.77, 32.81], [5.71, 8.03, 32.89], [4.32, 8.05, 30.64], [2.93, 5.79, 30.59], [1.06, 5.86, 28.55], [5.54, 8.12, 28.37]], "relaxed_positions_A": [[4.9, 3.38, 7.12], [5.81, 13.55, 7.13], [1.47, 13.55, 8.44], [3.13, 3.38, 8.45], [6.1, 3.39, 8.27], [4.61, 13.55, 8.27], [1.12, 2.09, 8.22], [3.47, 1.29, 8.23], [1.12, 4.68, 8.22], [3.47, 5.48, 8.22], [5.66, 13.54, 9.66], [5.05, 3.39, 9.65], [1.95, 13.55, 10.44], [2.64, 3.39, 10.44], [4.61, 3.39, 11.72], [6.1, 13.55, 11.72], [3.06, 13.55, 11.74], [1.53, 3.39, 11.74], [4.15, 5.47, 11.75], [0.44, 4.69, 11.74], [4.15, 1.31, 11.74], [0.44, 2.08, 11.74], [2.62, 3.39, 13.04], [1.97, 0.0, 13.04], [5.02, 3.39, 13.81], [5.68, 0.0, 13.81], [1.53, 0.0, 15.12], [3.06, 3.39, 15.12], [0.0, 3.39, 15.12], [4.59, 0.0, 15.12], [1.09, 2.08, 15.12], [3.5, 1.31, 15.12], [1.09, 4.7, 15.12], [3.5, 5.47, 15.12], [5.68, 0.0, 16.43], [5.02, 3.39, 16.43], [1.97, 0.0, 17.2], [2.62, 3.39, 17.2], [4.59, 3.39, 18.51], [0.0, 0.0, 18.51], [3.06, 0.0, 18.51], [1.53, 3.39, 18.51], [4.15, 5.47, 18.51], [0.44, 4.7, 18.51], [4.15, 1.31, 18.51], [0.44, 2.08, 18.51], [2.62, 3.39, 19.82], [1.97, 0.0, 19.82], [5.02, 3.39, 20.59], [5.68, 0.0, 20.59], [1.54, 0.01, 21.9], [3.07, 3.39, 21.89], [0.0, 3.39, 21.89], [4.59, 13.55, 21.89], [1.09, 2.08, 21.89], [3.51, 1.31, 21.89], [1.09, 4.7, 21.88], [3.51, 5.47, 21.88], [5.69, 13.54, 23.19], [5.04, 3.39, 23.2], [1.98, 0.04, 23.97], [2.65, 3.39, 23.95], [4.58, 3.4, 25.28], [0.01, 0.03, 25.22], [3.03, 0.02, 25.33], [1.57, 3.4, 25.29], [4.22, 5.52, 25.37], [0.46, 4.71, 25.28], [4.22, 1.27, 25.36], [0.45, 2.09, 25.3], [2.72, 3.39, 26.5], [1.87, 0.08, 26.55], [4.9, 10.16, 7.12], [5.81, 6.77, 7.13], [1.47, 6.77, 8.44], [3.13, 10.16, 8.45], [6.1, 10.16, 8.27], [4.61, 6.77, 8.27], [1.12, 8.87, 8.22], [3.47, 8.07, 8.23], [1.12, 11.45, 8.22], [3.47, 12.25, 8.22], [5.66, 6.77, 9.66], [5.05, 10.16, 9.65], [1.95, 6.77, 10.44], [2.64, 10.16, 10.44], [4.61, 10.16, 11.72], [6.1, 6.77, 11.72], [3.06, 6.77, 11.74], [1.53, 10.16, 11.74], [4.15, 12.24, 11.75], [0.44, 11.46, 11.74], [4.15, 8.08, 11.74], [0.44, 8.86, 11.74], [2.62, 10.16, 13.04], [1.97, 6.77, 13.04], [5.02, 10.16, 13.81], [5.68, 6.77, 13.81], [1.53, 6.77, 15.12], [3.06, 10.16, 15.12], [0.0, 10.16, 15.12], [4.59, 6.77, 15.12], [1.09, 8.85, 15.12], [3.5, 8.08, 15.12], [1.09, 11.47, 15.12], [3.5, 12.24, 15.12], [5.68, 6.77, 16.43], [5.02, 10.16, 16.43], [1.97, 6.77, 17.2], [2.62, 10.16, 17.2], [4.59, 10.16, 18.51], [0.0, 6.77, 18.51], [3.06, 6.77, 18.51], [1.53, 10.16, 18.51], [4.15, 12.24, 18.51], [0.44, 11.47, 18.51], [4.15, 8.08, 18.51], [0.44, 8.85, 18.51], [2.62, 10.16, 19.82], [1.97, 6.77, 19.82], [5.02, 10.16, 20.59], [5.68, 6.77, 20.59], [1.54, 6.77, 21.9], [3.06, 10.17, 21.89], [0.0, 10.16, 21.88], [4.59, 6.78, 21.89], [1.09, 8.86, 21.89], [3.5, 8.08, 21.88], [1.09, 11.47, 21.89], [3.5, 12.25, 21.88], [5.69, 6.79, 23.19], [5.0, 10.17, 23.17], [1.99, 6.74, 23.96], [2.62, 10.17, 23.96], [4.54, 10.17, 25.16], [0.01, 6.76, 25.21], [3.03, 6.77, 25.32], [1.49, 10.17, 25.26], [4.06, 12.21, 25.28], [0.36, 11.46, 25.26], [4.06, 8.13, 25.27], [0.37, 8.87, 25.24], [2.52, 10.17, 26.59], [1.85, 6.73, 26.54], [3.89, 12.57, 48.1], [2.81, 10.31, 48.89], [1.34, 10.31, 46.5], [5.77, 12.57, 46.31], [4.3, 12.56, 44.13], [2.9, 10.3, 44.13], [1.24, 10.3, 41.88], [5.7, 12.56, 41.88], [4.3, 12.56, 39.63], [2.9, 10.3, 39.62], [1.24, 10.3, 37.37], [5.7, 12.56, 37.37], [4.3, 12.56, 35.12], [2.9, 10.3, 35.12], [1.22, 10.3, 32.89], [5.72, 12.58, 32.89], [4.32, 12.56, 30.65], [2.93, 10.3, 30.68], [1.16, 10.29, 28.57], [5.54, 12.5, 28.34], [3.89, 3.54, 48.1], [2.81, 1.28, 48.89], [1.34, 1.28, 46.5], [5.77, 3.53, 46.31], [4.3, 3.53, 44.13], [2.9, 1.27, 44.13], [1.24, 1.26, 41.88], [5.7, 3.52, 41.88], [4.3, 3.53, 39.63], [2.9, 1.27, 39.62], [1.24, 1.26, 37.37], [5.7, 3.52, 37.37], [4.3, 3.53, 35.12], [2.9, 1.27, 35.12], [1.26, 1.29, 32.85], [5.69, 3.53, 32.85], [4.34, 3.52, 30.56], [2.93, 1.27, 30.6], [1.09, 1.18, 28.54], [5.66, 3.51, 28.3], [3.89, 8.06, 48.1], [2.81, 5.8, 48.89], [1.34, 5.79, 46.5], [5.77, 8.05, 46.31], [4.3, 8.04, 44.13], [2.9, 5.79, 44.13], [1.24, 5.78, 41.88], [5.7, 8.04, 41.88], [4.3, 8.04, 39.63], [2.9, 5.79, 39.62], [1.24, 5.78, 37.37], [5.7, 8.04, 37.37], [4.3, 8.04, 35.12], [2.9, 5.79, 35.12], [1.26, 5.76, 32.85], [5.72, 8.02, 32.89], [4.33, 8.04, 30.65], [2.93, 5.78, 30.6], [1.06, 5.84, 28.57], [5.53, 8.1, 28.34]], "largest_force_eV_per_A": 0.036}, "run_times": ["structure search with the learned potential PET-MAD and D3 (204 atoms): 450 s on 16 vCPUs (AMD EPYC).", "r²SCAN+rVV10 potentials and edges of a bulk crystal in our DFT code, 2 runs (4 to 12 atoms): 5 to 7 s each on 16 vCPUs (AMD EPYC).", "HSE06 band edges of a bulk crystal in our DFT code, 2 runs (4 to 12 atoms): 8 to 10 s each on 16 vCPUs (AMD EPYC).", "r²SCAN+rVV10 relaxation of a slab in our DFT code, 5 runs (60 to 204 atoms): 52 to 2,017 s each on 16 vCPUs (Intel Xeon).", "r²SCAN+rVV10 single point of a slab in our DFT code, 5 runs (60 to 204 atoms): 59 to 545 s each on 16 vCPUs (AMD EPYC, Intel Xeon)."]}